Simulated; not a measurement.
{"formula": "Mg2TaN3", "space_group": "C2/c", "property": "lattice thermal conductivity", "of": {"temperature_K": 600}, "method": {"name": "the phonons' Boltzmann equation with three-phonon, four-phonon and isotope scattering, and wave-like tunnelling between branches, on forces from r²SCAN", "program": "The DFT code, phono3py 4.13 and FourPhonon 1.3, with our own scripts for the force constants", "known_error": "In our test of r²SCAN near 300 K on 44 crystals that are bonded in three dimensions, it lay typically 13% above single crystals' measured values and 50% above polycrystals', and one in ten was off by a factor of 2."}, "notes": ["The crystal is taken as perfectly ordered, and any mixing of its elements on one kind of site, as in a solid solution, would usually lower the conductivity, and greatly if their masses differ widely.", "The conductivity is a mean over directions, for the perfect lattice as it is at 0 K, whether or not that survives to this temperature.", "The force constants were fitted to the forces in 118 randomly displaced supercells, with Born charges found by perturbation theory with r²SCAN.", "The strongest bonds set the cubic forces' share, which says little of a loosely held atom.", "The carriers' medians are weighted by the heat that each mode carries, and that of the free path needn't be the product of the other two. These medians follow whichever modes still carry the heat, so more scattering can raise them.", "The carriers' speed along a direction is only its part that way, and the figures that name no direction are of the mean.", "Branches are counted from the lowest at each wavevector.", "The phonons' mesh has 810 wavevectors, and a listed mode's share of the heat is that of all its equivalent wavevectors together. The modes nearest Γ also stand for the longer waves that the mesh misses, so their shares, and those of the lowest frequencies, depend on the mesh.", "Tunnelling between branches is in the conductivity, and is left out of the shares of the heat and of the medians.", "The grains' walls are taken to scatter every phonon. The values by axis within one grain have the bulk crystal's tunnelling.", "Wavevectors q are in the reciprocal axes of the conventional cell.", "The values leave out spin–orbit coupling.", "The remaining notes are on the crystal's structure and ground state.", "The gap in r²SCAN is typically 20 to 30% too narrow, by our tests."], "structure": {"cell": {"a": 9.463, "b": 6.16, "c": 5.681, "beta": 117.45}, "sites": [["Mg", "8f", 0.1642, 0.08, 0.0759], ["Ta", "4e", 0, 0.4109, 0.25], ["N", "4e", 0, 0.0994, 0.25], ["N", "8f", 0.156, 0.431, 0.0748]], "relaxed_in": "r²SCAN", "starting_structure": "a guess, made by putting other elements into another crystal's structure, and relaxing or resizing it with learned potentials"}, "values": {"conductivity_W_per_m_K": 9.5, "conductivity_by_axis_W_per_m_K": {"a": 12, "b": 6.7, "c": 13}, "principal_conductivities_W_per_m_K": [6.7, 6.7, 15], "isotopically_pure_conductivity_W_per_m_K": 9.5, "conductivity_in_100_nm_grains_W_per_m_K": 5.5, "conductivity_by_axis_within_one_100_nm_grain_W_per_m_K": {"a": 6.7, "b": 3.8, "c": 8.0}, "frequency_below_which_heat_is_carried_in_100_nm_grains_cm-1": {"50%": 90, "90%": 320}, "percent_of_heat_by_the_lowest_three_branches_in_100_nm_grains": 73, "lattice_thermal_diffusivity_mm2_per_s": 3.1, "isochoric_heat_capacity_MJ_per_m3_K": 3.08, "heat_carriers": {"median_free_path_nm": 69, "median_speed_km_per_s": 3.6, "median_lifetime_ps": 18, "percent_of_heat_capacity_that_carries_half_the_heat": 0.5}, "heat_carriers_along_the_best_direction": {"median_speed_km_per_s": 3.2, "median_lifetime_ps": 18, "percent_of_heat_capacity_that_carries_half_the_heat": 0.32}, "heat_carriers_along_the_worst_direction": {"median_speed_km_per_s": 2.4, "median_lifetime_ps": 16, "percent_of_heat_capacity_that_carries_half_the_heat": 0.32}, "frequency_below_which_heat_is_carried_cm-1": {"50%": 63, "90%": 204}, "percent_of_heat_by_frequency_cm-1": {"0 to 50": 34, "50 to 100": 42, "100 to 150": 10, "150 to 200": 4, "200 to 250": 3, "250 to 300": 2, "300 to 350": 1, "over 350": 5}, "percent_of_heat_by_branch": {"1": 35, "2": 33, "3": 17, "4": 1, "5": 2, "6": 2, "7 to 36": 10}, "modes_that_carry_the_most_heat": [{"branch": 2, "at": "q = (1/5, 1/9, −1/9)", "equivalent_wavevectors": 4, "frequency_cm-1": 42, "speed_km_per_s": 4.4, "lifetime_ps": 75, "percent_of_heat": 3.6}, {"branch": 1, "at": "q = (1/5, 1/9, 0)", "equivalent_wavevectors": 4, "frequency_cm-1": 31, "speed_km_per_s": 3.9, "lifetime_ps": 89, "percent_of_heat": 3.4}, {"branch": 1, "at": "q = (0, 1/9, 0)", "equivalent_wavevectors": 2, "frequency_cm-1": 17, "speed_km_per_s": 2.8, "lifetime_ps": 320, "percent_of_heat": 3.1}, {"branch": 2, "at": "q = (1/5, 0, 0)", "equivalent_wavevectors": 2, "frequency_cm-1": 29, "speed_km_per_s": 4.0, "lifetime_ps": 120, "percent_of_heat": 3.0}, {"branch": 3, "at": "q = (0, 0, 1/9)", "equivalent_wavevectors": 2, "frequency_cm-1": 52, "speed_km_per_s": 7.3, "lifetime_ps": 34, "percent_of_heat": 2.6}, {"branch": 1, "at": "q = (0, 0, 1/9)", "equivalent_wavevectors": 2, "frequency_cm-1": 24, "speed_km_per_s": 3.6, "lifetime_ps": 140, "percent_of_heat": 2.6}, {"branch": 2, "at": "q = (0, 1/9, 0)", "equivalent_wavevectors": 2, "frequency_cm-1": 27, "speed_km_per_s": 4.3, "lifetime_ps": 110, "percent_of_heat": 2.5}, {"branch": 1, "at": "q = (0, 1/9, 1/9)", "equivalent_wavevectors": 4, "frequency_cm-1": 26, "speed_km_per_s": 3.3, "lifetime_ps": 93, "percent_of_heat": 2.4}], "heat_capacity_weighted_anharmonic_linewidth_percent_of_frequency": 2.8, "cubic_forces_at_classical_thermal_displacements_percent_of_harmonic": 19, "four_phonon_percent_of_heat_carrying_phonons_scattering": 7, "tunnelling_percent_of_conductivity": 6}, "ground_state": {"method": "r²SCAN", "program": "dft", "energy_above_hull_meV_per_atom": 0, "magnetic_order": "none"}, "notes_on_the_results": {"notes": ["The direction of the lowest principal value lies 29° from the normal to b and c.", "The conductivity would be 7% higher without four-phonon scattering, and unchanged in the relaxation-time approximation.", "Our own correction for the longest sound waves, which phono3py's mesh samples poorly, gives 14% of the conductivity.", "Tunnelling isn't calculated again for the mean values without four-phonon scattering, with one isotope of each element and in grains, but is held at 0.58 W/(m K).", "By the fitted force constants, the lowest optical mode at Γ is 119 cm⁻¹, moving the atoms mostly along a, with 94% of its kinetic energy on Ta; and the lowest mode of the waves that double the cell, at the zone-boundary point q = (1, 0, 0), is 81 cm⁻¹, moving the atoms mostly along c, with 89% of its kinetic energy on Ta.", "A separate calculation of its harmonic spectrum, by frozen waves, found no imaginary mode at its own wavevectors."]}, "run_times": {"this_property": ["Drawing of randomly displaced supercells: 2 s on 4 vCPUs (AMD EPYC).", "r²SCAN single point, 70 runs: from 9 s (48 atoms, 12 k-points) to 20 s (60 atoms, 16 k-points) on 16 vCPUs (AMD EPYC), summing to 14 min.", "r²SCAN single point, 52 runs: from 15 s (36 atoms, 12 k-points) to 29 s (48 atoms, 9 k-points) on 4 vCPUs (AMD EPYC), summing to 18 min.", "r²SCAN DFPT permittivity and Born charges with their ground state (12 atoms, 105 k-points, further k-points of its own for the field's response): 11 s on 16 vCPUs (AMD EPYC).", "phono3py and FourPhonon, phonon Boltzmann transport with three-phonon scattering and randomly sampled four-phonon processes, after a fit of force constants to given forces (12 atoms, 810 three-phonon q-points): 5.4 min on 16 vCPUs (AMD EPYC).", "Together these used 6.6 vCPU-hours."]}}